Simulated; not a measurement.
{"series": "added O (3/2 for each (1×1) cell), on bare (100) faces of the class: metallic nitride", "what_changes": "the material, and with it the slab's cell and thickness", "about": "These values are gathered from the members' own records, and the series may have further members that aren't given here. A pair of members is compared in the methods that have both. The methods disagree on it if two put it in opposite orders, each by more than any stated margin, and it's otherwise too close to tell if one is within that margin. Signs are counted likewise. A percentage is null where the mean size is within the margin. Agreement between methods doesn't show that they're right.", "quantities": [{"quantity": "the mean energy of 1/2 O₂(g) → O(surface), in eV", "methods_and_checks": [{"for": ["bare HfN(100), at 14.7 per nm²", "bare NbN(100), at 15.5 per nm²", "bare TiN(100), at 16.8 per nm²", "bare VN(100), at 17.9 per nm²", "bare ZrN(100), at 14.3 per nm²"], "about": "r²SCAN+rVV10, on the lowest structures that a search on learned potentials and DFT's relaxations found. A mean or a change counts from the starting surface. RPBE and rev-vdW-DF2 are single points on the r²SCAN+rVV10 structures and lattice, and of those only rev-vdW-DF2 has dispersion. The cell keeps the untreated lattice, so a modified layer can be strained. Energies have no zero-point, thermal or spin–orbit terms, and none is a barrier. These values haven't been checked against measurements."}, {"for": ["bare cubic TaN(100), at 15.6 per nm²"], "about": "r²SCAN+rVV10, on the lowest structures that a search on learned potentials and DFT's relaxations found. A mean or a change counts from the starting surface. RPBE and rev-vdW-DF2 are single points on the r²SCAN+rVV10 structures and lattice, and of those only rev-vdW-DF2 has dispersion. The cell keeps the untreated lattice, so a modified layer can be strained. Energies have no zero-point, thermal or spin–orbit terms, and none is a barrier. These values haven't been checked against measurements. "}], "members": [{"member": "bare HfN(100), at 14.7 per nm²", "note": "Back bonds broken in the cell: 40. Added atoms that lie beneath a neighbour: 3. Atoms other than H, N, O, S and halogens that lie over 1.2 Å from the starting places that they best match: 12 Hf (up to 2.3 Å; 6 lifted by over 1.5 Å, and at most 2.0). With so many moved, another matching of the atoms could give far fewer broken and new bonds. New bonds among the surface's own atoms: 9 Hf–N and 1 N–N. Its own record lists a doubt.", "r²SCAN+rVV10": -4.42, "RPBE": -3.69, "rev-vdW-DF2": -4.02}, {"member": "bare NbN(100), at 15.5 per nm²", "note": "Back bonds broken in the cell: 25. Added atoms that lie beneath a neighbour: 1. Atoms other than H, N, O, S and halogens that lie over 1.2 Å from the starting places that they best match: 5 Nb (up to 5.4 Å; 5 lifted by over 1.5 Å, and at most 4.7). Its own record lists a doubt.", "r²SCAN+rVV10": -3.56, "RPBE": -3.13, "rev-vdW-DF2": -3.33}, {"member": "bare TiN(100), at 16.8 per nm²", "note": "Back bonds broken in the cell: 32. Added atoms that lie beneath a neighbour: 4. Atoms other than H, N, O, S and halogens that lie over 1.2 Å from the starting places that they best match: 6 Ti (up to 2.9 Å; 2 lifted by over 1.5 Å, and at most 2.0). New bonds among the surface's own atoms: 2 N–N. Formed, and still on the surface: 2 N₂. Its own record lists a doubt.", "r²SCAN+rVV10": -3.28, "RPBE": -2.88, "rev-vdW-DF2": -3.1}, {"member": "bare VN(100), at 17.9 per nm²", "note": "Back bonds broken in the cell: 25. Added atoms that lie beneath a neighbour: 0. Atoms other than H, N, O, S and halogens that lie over 1.2 Å from the starting places that they best match: 5 V (up to 5.3 Å; 5 lifted by over 1.5 Å, and at most 4.3). Its own record lists a doubt.", "r²SCAN+rVV10": -2.63, "RPBE": -2.35, "rev-vdW-DF2": -2.62}, {"member": "bare ZrN(100), at 14.3 per nm²", "note": "Back bonds broken in the cell: 39. Added atoms that lie beneath a neighbour: 3. Atoms other than H, N, O, S and halogens that lie over 1.2 Å from the starting places that they best match: 12 Zr (up to 2.3 Å; 5 lifted by over 1.5 Å, and at most 1.9). With so many moved, another matching of the atoms could give far fewer broken and new bonds. New bonds among the surface's own atoms: 9 Zr–N and 1 N–N. Its own record lists a doubt.", "r²SCAN+rVV10": -3.98, "RPBE": -3.27, "rev-vdW-DF2": -3.62}, {"member": "bare cubic TaN(100), at 15.6 per nm²", "note": "Back bonds broken in the cell: 20. Added atoms that lie beneath a neighbour: 1. Atoms other than H, N, O, S and halogens that lie over 1.2 Å from the starting places that they best match: 6 Ta (up to 2.0 Å). New bonds among the surface's own atoms: 8 Ta–N. Its own record lists a doubt.", "r²SCAN+rVV10": -4.37, "RPBE": -3.66, "rev-vdW-DF2": -4.06}], "agreement": {"margin": 0.03, "all methods": {"on_each_member's_sign": {"agree": 6, "disagree": 0}, "on_each_pair's_order": {"agree": 14, "disagree": 1}}, "RPBE against r²SCAN+rVV10": {"on_each_member's_sign": {"agree": 6, "disagree": 0}, "on_each_pair's_order": {"agree": 14, "disagree": 0, "too_close_to_tell": 1}, "mean_difference": 0.543, "mean_absolute_difference_as_percent_of_the_mean_size": 14.7, "mean_absolute_difference_in_changes_between_members_as_percent_of_their_mean_size": 27.4}, "rev-vdW-DF2 against r²SCAN+rVV10": {"on_each_member's_sign": {"agree": 6, "disagree": 0}, "on_each_pair's_order": {"agree": 14, "disagree": 1}, "mean_difference": 0.248, "mean_absolute_difference_as_percent_of_the_mean_size": 6.7, "mean_absolute_difference_in_changes_between_members_as_percent_of_their_mean_size": 20.3}}}, {"quantity": "the change of the work function, in eV", "methods_and_checks": [{"for": ["bare HfN(100), at 14.7 per nm²", "bare NbN(100), at 15.5 per nm²", "bare TiN(100), at 16.8 per nm²", "bare VN(100), at 17.9 per nm²", "bare ZrN(100), at 14.3 per nm²"], "about": "r²SCAN+rVV10, on the lowest structures that a search on learned potentials and DFT's relaxations found. A mean or a change counts from the starting surface. RPBE and rev-vdW-DF2 are single points on the r²SCAN+rVV10 structures and lattice, and of those only rev-vdW-DF2 has dispersion. The cell keeps the untreated lattice, so a modified layer can be strained. Energies have no zero-point, thermal or spin–orbit terms, and none is a barrier. These values haven't been checked against measurements. A rebuilt layer's shift of levels depends on the structure that its search ended in, which all the methods share. In 76 such layers a second search moved it by a mean 22% (0.24 eV) in r²SCAN+rVV10, and by up to 2 eV, with a change of sign. It moved 78 plain overlayers' shifts by a mean 4%, and seven of those by 0.05 to 0.5 eV."}, {"for": ["bare cubic TaN(100), at 15.6 per nm²"], "about": "r²SCAN+rVV10, on the lowest structures that a search on learned potentials and DFT's relaxations found. A mean or a change counts from the starting surface. RPBE and rev-vdW-DF2 are single points on the r²SCAN+rVV10 structures and lattice, and of those only rev-vdW-DF2 has dispersion. The cell keeps the untreated lattice, so a modified layer can be strained. Energies have no zero-point, thermal or spin–orbit terms, and none is a barrier. These values haven't been checked against measurements. A rebuilt layer's shift of levels depends on the structure that its search ended in, which all the methods share. In 76 such layers a second search moved it by a mean 22% (0.24 eV) in r²SCAN+rVV10, and by up to 2 eV, with a change of sign. It moved 78 plain overlayers' shifts by a mean 4%, and seven of those by 0.05 to 0.5 eV."}], "members": [{"member": "bare HfN(100), at 14.7 per nm²", "note": "Its own record lists a doubt.", "r²SCAN+rVV10": 2.67, "RPBE": 2.63, "rev-vdW-DF2": 2.44}, {"member": "bare NbN(100), at 15.5 per nm²", "note": "Its own record lists a doubt.", "r²SCAN+rVV10": 2.7, "RPBE": 2.66, "rev-vdW-DF2": 2.49}, {"member": "bare TiN(100), at 16.8 per nm²", "note": "Its own record lists a doubt.", "r²SCAN+rVV10": 1.75, "RPBE": 1.73, "rev-vdW-DF2": 1.56}, {"member": "bare VN(100), at 17.9 per nm²", "note": "Its own record lists a doubt.", "RPBE": 2.91, "rev-vdW-DF2": 2.72}, {"member": "bare ZrN(100), at 14.3 per nm²", "note": "Its own record lists a doubt.", "r²SCAN+rVV10": 2.88, "RPBE": 2.78, "rev-vdW-DF2": 2.6}, {"member": "bare cubic TaN(100), at 15.6 per nm²", "note": "Its own record lists a doubt.", "r²SCAN+rVV10": 2.9, "RPBE": 2.7, "rev-vdW-DF2": 2.58}]}]}